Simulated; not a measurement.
{"material": "P-3m1 SrMg₂As₂(0001) on I-42m Cu₂HgGeS₄(110)", "family": "junctions of semiconductors and insulators", "design": {"substrate": "Cu2HgGeS4", "film": "SrMg2As2", "fit": 1}, "method": "One abrupt interface between two stoichiometric slabs in vacuum, at 0 K, with the film strained to the substrate. Indices are on the axes of each space group's standard setting. Each crystal was relaxed beforehand in r²SCAN+rVV10 in VASP. The learned potential PET-MAD ranked its faces and endings, and with D3 chose the arrangement, and but for magnetic metals and some other magnets set the film's thinning and inner displacements and each slab's far face, which DFT holds as they are. r²SCAN+rVV10 in our DFT code (PAW, 480 eV, dipole correction) relaxed up to 6 Å on each side of the interface, and the same atoms of each slab alone, for up to three pairs of endings. The values are those of the pair with the highest work of separation less the cost of its two cuts, which is the potential's less what the bare slabs gain in DFT. Band edges are those of the unstrained bulk crystals in HSE06, plus any spin–orbit shift from r²SCAN in VASP, lined up by the atoms' potentials in each slab's middle, and followed to the interface along any field there.", "check_against_measurements": {"summary": "The valence offsets were compared with published measurements on 103 pairs, whatever face was measured, and the conduction offsets on 40, many of them derived from measured gaps. They were 0.91 and 0.93 eV off (root mean square). Half of the valence offsets were within 0.38 eV, but 19 missed by over 1 eV, and the worst by 3.9 eV. Sorted afterwards, those with a face that is said to be made neutral by a partly filled plane, or with a warning of a field, did no better than predicting no change, and those with a gap of over 6 eV were about 1.2 eV off. The work and the dipole are unchecked. About a fifth of the library was added after this comparison: most of its magnets, ordered alloys and semimetals, every crystal of over 24 atoms, and those with Pr, Nd or a noble gas.", "properties": {"valence offset": {"bar": "missed, with a mean error in a change of 0.92 eV, against a bar of 0.35 and 1.76 for predicting no change", "least_change_taken_as_resolved": "0.95 eV"}, "conduction offset": {"bar": "missed, with a mean error in a change of 0.70 eV, against a bar of 0.35 and 1.42 for predicting no change", "least_change_taken_as_resolved": "0.95 eV"}}}, "known_limit": "Our DFT code often warns that a k-mesh, which is shifted off Γ, lacks the crystal's symmetry. For 107 bulk crystals with that warning, the HSE06 gaps were within 0.1 eV of VASP's. Its effect on the slabs is untested.", "warnings": ["Spin–orbit coupling may close or invert Cu₂HgGeS₄'s gap, which these edges don't allow for, so they may be out by a few tenths of an eV.", "Nothing tests how far the two crystals would react in time, or whether this interface could be grown. Other faces, endings or oxygen contents can give very different values."], "caution": "Some of these results are doubtful; see the notes after them.", "substrate": {"formula": "Cu2HgGeS4", "space_group": "I-42m", "lattice_lengths_A": [5.491, 5.491, 10.44], "face": "(110)", "cells_in_the_ending": 1, "outer_planes_before_relaxing": "CuS, HgGeS₂ at 1.9 Å (the cut goes through a plane of Cu₂S₂, and leaves it partly filled, with CuS)", "on_the_relaxed_bare_face": "each element's outermost atom lies at a depth of 0.0 Å for S, 0.8 Å for Cu, 1.9 Å for Ge and 2.4 Å for Hg", "hse06_gap_eV": 1.08, "r2scan_rvv10_gap_without_spin_orbit_coupling_eV": 0.31, "spin_orbit_coupling_included": true, "bare_ionisation_energy_eV": 6.08, "bare_electron_affinity_eV": 5.0}, "film": {"formula": "SrMg2As2", "space_group": "P-3m1", "lattice_lengths_A": [4.402, 4.402, 7.389], "face": "(0001)", "cells_in_the_ending": 1, "outer_planes_before_relaxing": "Mg, As at 0.8 Å, Sr at 2.7 Å", "on_the_relaxed_bare_face": "each element's outermost atom lies at a depth of 0.0 Å for Mg, 0.6 Å for As and 2.5 Å for Sr", "note": "The lattice lengths are the unstrained crystal's, and the bare levels the strained film's.", "hse06_gap_eV": 1.86, "r2scan_rvv10_gap_without_spin_orbit_coupling_eV": 1.7, "spin_orbit_coupling_included": true, "bare_ionisation_energy_eV": 4.32, "bare_electron_affinity_eV": 2.46}, "fit": "7 cells of SrMg₂As₂(0001) on 3 of Cu₂HgGeS₄(110), with [1-100] along [1-10], in 121.6 Å² and 249 atoms; the film is strained by +1.8% and +1.6% in the plane and −0.9% along its normal", "values": {"valence_offset_eV": 0.38, "conduction_offset_eV": 1.16, "work_of_separation_J_per_m2": 0.71, "shortest_distance_across_A": 2.35, "interface_dipole_eV": -1.38, "alignment": "staggered (type II), with the lower conduction edge in Cu₂HgGeS₄ and the higher valence edge in SrMg₂As₂"}, "standard_errors": {}, "definitions": {"valence_offset_eV": "The film's valence edge less the substrate's.", "conduction_offset_eV": "The film's conduction edge less the substrate's.", "work_of_separation_J_per_m2": "The energy to part the interface into two relaxed slabs, with the film still strained.", "shortest_distance_across_A": "The shortest distance between an atom of the substrate and one of the film.", "interface_dipole_eV": "How far joining raises the film's levels against the substrate's, from where a common vacuum level puts them."}, "search": ["the learned potential PET-MAD, with D3's dispersion, relaxed 32 placings, and has a work of separation of 0.81 J/m² for this one", "Cu₂HgGeS₄ ends, before relaxing and in one cell of its face, in CuS, HgGeS₂ at 1.9 Å (the cut goes through a plane of Cu₂S₂, and leaves it partly filled, with CuS)", "SrMg₂As₂ ends, before relaxing and in one cell of its face, in Mg, As at 0.8 Å, Sr at 2.7 Å"], "other_endings": [], "bonding": "shortest distance across 2.35 Å (As–Cu, the film's atom first); contacts within 1.17 times their covalent radii and 0.7 Å of both atoms' shortest: As–Cu 2.5 per nm² at 2.35–2.36 Å, Mg–S 2.5 per nm² at 2.40–2.62 Å, Mg–Cu 2.5 per nm² at 2.79–2.89 Å, Mg–Hg 0.8 per nm² at 2.87 Å", "structure": {"cell_A": [[4.635, 6.231, 0.0], [-14.882, 6.231, 0.0], [0.0, 0.0, 60.48]], "symbols": "Cu S Hg Ge S S S Cu Cu S Hg Ge S S S Cu Cu S Hg Ge S S S Cu Cu S Hg Ge S S S Cu Cu S Hg Ge S S S Cu Cu S Hg Ge S S S Cu Cu S Hg Ge S S S Cu Cu S Hg Ge S S S Cu Cu S Hg Ge S S S Cu Cu S Hg Ge S S S Cu Cu S Hg Ge S S S Cu Cu S Hg Ge S S S Cu Cu S Hg Ge S S S Cu Cu S Hg Ge S S S Cu Cu S Hg Ge S S S Cu Cu S Hg Ge S S S Cu Cu S Hg Ge S S S Cu Cu S Hg Ge S S S Cu Mg As Sr As Mg Mg As Sr As Mg Mg As Sr As Mg Mg As Sr As Mg Mg As Sr As Mg Mg As Sr As Mg Mg As Sr As Mg Mg As Sr As Mg Mg As Sr As Mg Mg As Sr As Mg Mg As Sr As Mg Mg As Sr As Mg Mg As Sr As Mg Mg As Sr As Mg Mg As Sr As Mg Mg As Sr As Mg Mg As Sr As Mg Mg As Sr As Mg Mg As Sr As Mg Mg As Sr As Mg Mg As Sr As Mg", "substrate_atoms": 144, "positions_from_the_learned_potential_A": [[-4.66, 6.71, 8.63], [-2.72, 6.94, 7.85], [-5.64, 9.33, 10.24], [-8.43, 6.24, 9.73], [-6.25, 6.87, 10.02], [-8.1, 4.01, 9.73], [-2.96, 7.06, 11.59], [-9.38, 9.37, 11.75], [-11.56, 6.19, 11.87], [-7.22, 10.18, 12.02], [-8.38, 6.23, 13.76], [-6.06, 9.35, 13.76], [-8.52, 3.67, 13.76], [-5.97, 7.1, 13.76], [-7.19, 10.19, 15.51], [-5.12, 6.23, 15.7], [-9.31, 9.35, 15.7], [-3.01, 7.08, 15.89], [-6.06, 9.35, 17.64], [-8.38, 6.23, 17.64], [-6.2, 6.79, 17.64], [-8.28, 3.98, 17.64], [-3.01, 7.08, 19.39], [-9.31, 9.35, 19.58], [-5.12, 6.23, 19.58], [-7.19, 10.19, 19.78], [-8.38, 6.23, 21.52], [-6.06, 9.35, 21.52], [-8.52, 3.67, 21.52], [-5.97, 7.1, 21.52], [-7.19, 10.19, 23.27], [-5.12, 6.23, 23.47], [-9.31, 9.35, 23.47], [-3.01, 7.08, 23.66], [-6.06, 9.35, 25.41], [-8.38, 6.23, 25.41], [-6.2, 6.79, 25.41], [-8.28, 3.98, 25.41], [-2.94, 7.05, 27.19], [-9.33, 9.36, 27.4], [-11.65, 6.31, 27.41], [-7.21, 10.24, 27.44], [-7.97, 6.0, 28.97], [-6.06, 9.41, 29.18], [-8.49, 3.64, 29.36], [-5.86, 7.18, 29.34], [-7.14, 10.2, 30.9], [-1.0, 8.0, 31.26], [-11.17, 6.71, 8.63], [-9.23, 6.94, 7.85], [-12.14, 9.33, 10.24], [4.58, 6.24, 9.73], [-12.76, 6.87, 10.02], [-9.97, 10.24, 9.73], [-9.47, 7.06, 11.59], [-1.0, 3.14, 11.75], [1.45, 6.19, 11.87], [1.16, 3.95, 12.02], [-14.88, 6.23, 13.76], [-12.56, 9.35, 13.76], [-10.39, 9.9, 13.76], [-12.47, 7.1, 13.76], [1.18, 3.96, 15.51], [-11.63, 6.23, 15.7], [-0.94, 3.12, 15.7], [-9.51, 7.08, 15.89], [-12.56, 9.35, 17.64], [-14.88, 6.23, 17.64], [-12.7, 6.79, 17.64], [-10.16, 10.22, 17.64], [-9.51, 7.08, 19.39], [-0.94, 3.12, 19.58], [-11.63, 6.23, 19.58], [1.18, 3.96, 19.78], [0.0, 0.0, 21.52], [-12.56, 9.35, 21.52], [-10.39, 9.9, 21.52], [-12.47, 7.1, 21.52], [1.18, 3.96, 23.27], [-11.63, 6.23, 23.47], [-0.94, 3.12, 23.47], [-9.51, 7.08, 23.66], [-12.56, 9.35, 25.41], [0.0, 0.0, 25.41], [-12.7, 6.79, 25.41], [-10.16, 10.22, 25.41], [-9.49, 7.08, 27.18], [-0.88, 3.07, 27.31], [1.2, 6.3, 27.52], [1.2, 3.99, 27.44], [-9.91, 12.29, 28.92], [2.18, 3.1, 29.25], [-10.43, 9.85, 29.39], [-12.38, 7.12, 29.42], [0.98, 4.09, 30.73], [-9.24, 9.29, 31.22], [1.84, 6.71, 8.63], [-0.85, 0.71, 7.85], [-3.77, 3.1, 10.24], [-1.93, 6.24, 9.73], [0.25, 6.87, 10.02], [-1.59, 4.01, 9.73], [-1.09, 0.83, 11.59], [-2.87, 9.37, 11.75], [-5.05, 6.19, 11.87], [-5.35, 3.95, 12.02], [-1.87, 6.23, 13.76], [-4.19, 3.12, 13.76], [-2.01, 3.67, 13.76], [0.54, 7.1, 13.76], [-5.32, 3.96, 15.51], [1.38, 6.23, 15.7], [-2.81, 9.35, 15.7], [-1.14, 0.84, 15.89], [-4.19, 3.12, 17.64], [-1.87, 6.23, 17.64], [0.31, 6.79, 17.64], [-1.78, 3.98, 17.64], [-1.14, 0.84, 19.39], [-7.44, 3.12, 19.58], [1.38, 6.23, 19.58], [-5.32, 3.96, 19.78], [-1.87, 6.23, 21.52], [-4.19, 3.12, 21.52], [-2.01, 3.67, 21.52], [0.54, 7.1, 21.52], [-5.32, 3.96, 23.27], [1.38, 6.23, 23.47], [-7.44, 3.12, 23.47], [-1.14, 0.84, 23.66], [-4.19, 3.12, 25.41], [-1.87, 6.23, 25.41], [0.31, 6.79, 25.41], [-1.78, 3.98, 25.41], [-1.18, 0.82, 27.18], [-2.84, 9.31, 27.38], [-5.07, 6.25, 27.37], [-5.36, 3.97, 27.45], [-2.51, 6.45, 29.9], [-4.14, 3.16, 29.17], [-2.05, 3.84, 29.08], [0.55, 7.21, 29.56], [-5.03, 4.09, 30.95], [-1.29, 3.61, 31.16], [-1.75, 3.55, 52.63], [0.81, 3.26, 52.08], [-0.73, 1.18, 50.09], [-1.75, 3.55, 48.2], [0.81, 3.26, 47.4], [-1.75, 3.55, 45.51], [0.81, 3.26, 44.71], [-0.73, 1.18, 42.79], [-1.75, 3.55, 40.88], [0.81, 3.26, 40.08], [-1.75, 3.55, 38.19], [0.8, 3.26, 37.42], [-0.75, 1.21, 35.51], [-1.75, 3.53, 33.45], [0.98, 3.2, 32.94], [-5.34, 6.22, 52.63], [-2.78, 5.93, 52.08], [-4.32, 3.85, 50.09], [-5.34, 6.22, 48.2], [-2.78, 5.93, 47.4], [-5.34, 6.22, 45.51], [-2.78, 5.93, 44.71], [-4.32, 3.85, 42.79], [-5.34, 6.22, 40.88], [-2.78, 5.93, 40.08], [-5.34, 6.22, 38.19], [-2.77, 5.92, 37.4], [-4.33, 3.88, 35.39], [-5.39, 6.3, 33.64], [-2.94, 5.94, 32.63], [-1.23, 8.01, 52.63], [-3.3, 1.48, 52.08], [-0.21, 5.63, 50.09], [-1.23, 8.0, 48.2], [-3.3, 1.47, 47.4], [-1.23, 8.0, 45.51], [-3.3, 1.48, 44.71], [-0.21, 5.63, 42.79], [-1.23, 8.0, 40.88], [-3.3, 1.47, 40.08], [-1.23, 8.0, 38.19], [-3.31, 1.49, 37.4], [-0.23, 5.63, 35.44], [-1.26, 7.95, 33.6], [-3.27, 1.39, 32.69], [-8.93, 8.9, 52.63], [-6.37, 8.6, 52.08], [-7.91, 6.52, 50.09], [-8.93, 8.89, 48.2], [-6.37, 8.6, 47.4], [-8.93, 8.89, 45.51], [-6.37, 8.6, 44.71], [-7.91, 6.52, 42.79], [-8.93, 8.89, 40.88], [-6.37, 8.6, 40.08], [-8.93, 8.89, 38.19], [-6.37, 8.6, 37.42], [-7.89, 6.51, 35.44], [-9.06, 8.82, 33.52], [-6.32, 8.67, 32.73], [-9.46, 4.44, 52.63], [-6.89, 4.15, 52.08], [-3.8, 8.3, 50.09], [-9.46, 4.44, 48.2], [-6.89, 4.15, 47.4], [-9.46, 4.44, 45.51], [-6.89, 4.15, 44.71], [-3.8, 8.3, 42.79], [-9.46, 4.44, 40.88], [-6.89, 4.15, 40.08], [-9.46, 4.44, 38.19], [-6.88, 4.14, 37.41], [-3.81, 8.31, 35.44], [-9.4, 4.45, 33.66], [-6.89, 4.19, 32.72], [2.36, 5.33, 52.63], [-9.96, 11.27, 52.08], [-11.5, 9.19, 50.09], [2.36, 5.33, 48.2], [-9.96, 11.27, 47.4], [2.36, 5.33, 45.51], [-9.96, 11.27, 44.71], [-11.5, 9.19, 42.79], [2.36, 5.33, 40.88], [-9.96, 11.27, 40.08], [2.36, 5.33, 38.19], [-9.95, 11.26, 37.41], [-11.53, 9.17, 35.53], [2.36, 5.38, 33.79], [-10.06, 11.31, 33.02], [-13.05, 7.12, 52.63], [-10.48, 6.82, 52.08], [-7.39, 10.97, 50.09], [-13.05, 7.11, 48.2], [-10.48, 6.82, 47.4], [-13.05, 7.11, 45.51], [-10.48, 6.82, 44.71], [-7.39, 10.97, 42.79], [-13.05, 7.11, 40.88], [-10.48, 6.82, 40.08], [-13.05, 7.11, 38.19], [-10.48, 6.82, 37.42], [-7.35, 10.95, 35.5], [-13.06, 7.05, 33.68], [-10.59, 6.67, 32.84]], "relaxed_positions_A": [[-4.66, 6.71, 8.63], [-2.72, 6.94, 7.85], [-5.64, 9.33, 10.24], [-8.43, 6.24, 9.73], [-6.25, 6.87, 10.02], [-8.1, 4.01, 9.73], [-2.96, 7.06, 11.59], [-9.38, 9.37, 11.75], [-11.56, 6.19, 11.87], [-7.22, 10.18, 12.02], [-8.38, 6.23, 13.76], [-6.06, 9.35, 13.76], [-8.52, 3.67, 13.76], [-5.97, 7.1, 13.76], [-7.19, 10.19, 15.51], [-5.12, 6.23, 15.7], [-9.31, 9.35, 15.7], [-3.01, 7.08, 15.89], [-6.06, 9.35, 17.64], [-8.38, 6.23, 17.64], [-6.2, 6.79, 17.64], [-8.28, 3.98, 17.64], [-3.01, 7.08, 19.39], [-9.31, 9.35, 19.58], [-5.12, 6.23, 19.58], [-7.19, 10.19, 19.78], [-8.38, 6.23, 21.52], [-6.06, 9.35, 21.52], [-8.52, 3.67, 21.52], [-5.97, 7.1, 21.52], [-7.19, 10.19, 23.27], [-5.12, 6.23, 23.47], [-9.31, 9.35, 23.47], [-3.01, 7.08, 23.66], [-6.06, 9.35, 25.41], [-8.38, 6.23, 25.41], [-6.2, 6.79, 25.41], [-8.28, 3.98, 25.41], [-2.93, 7.05, 27.21], [-9.33, 9.36, 27.4], [-11.64, 6.31, 27.41], [-7.21, 10.24, 27.45], [-7.96, 5.99, 28.99], [-6.06, 9.4, 29.18], [-8.48, 3.62, 29.35], [-5.85, 7.17, 29.35], [-7.12, 10.18, 30.91], [-0.92, 7.99, 31.22], [-11.17, 6.71, 8.63], [-9.23, 6.94, 7.85], [-12.14, 9.33, 10.24], [4.58, 6.24, 9.73], [-12.76, 6.87, 10.02], [-9.97, 10.24, 9.73], [-9.47, 7.06, 11.59], [-1.0, 3.14, 11.75], [1.45, 6.19, 11.87], [1.16, 3.95, 12.02], [-14.88, 6.23, 13.76], [-12.56, 9.35, 13.76], [-10.39, 9.9, 13.76], [-12.47, 7.1, 13.76], [1.18, 3.96, 15.51], [-11.63, 6.23, 15.7], [-0.94, 3.12, 15.7], [-9.51, 7.08, 15.89], [-12.56, 9.35, 17.64], [-14.88, 6.23, 17.64], [-12.7, 6.79, 17.64], [-10.16, 10.22, 17.64], [-9.51, 7.08, 19.39], [-0.94, 3.12, 19.58], [-11.63, 6.23, 19.58], [1.18, 3.96, 19.78], [0.0, 0.0, 21.52], [-12.56, 9.35, 21.52], [-10.39, 9.9, 21.52], [-12.47, 7.1, 21.52], [1.18, 3.96, 23.27], [-11.63, 6.23, 23.47], [-0.94, 3.12, 23.47], [-9.51, 7.08, 23.66], [-12.56, 9.35, 25.41], [0.0, 0.0, 25.41], [-12.7, 6.79, 25.41], [-10.16, 10.22, 25.41], [-9.48, 7.07, 27.2], [-0.87, 3.07, 27.29], [1.22, 6.31, 27.48], [1.21, 4.0, 27.46], [-9.89, 12.26, 28.96], [2.2, 3.12, 29.27], [-10.41, 9.84, 29.41], [-12.38, 7.14, 29.42], [1.02, 4.15, 30.77], [-9.23, 9.3, 31.23], [1.84, 6.71, 8.63], [-0.85, 0.71, 7.85], [-3.77, 3.1, 10.24], [-1.93, 6.24, 9.73], [0.25, 6.87, 10.02], [-1.59, 4.01, 9.73], [-1.09, 0.83, 11.59], [-2.87, 9.37, 11.75], [-5.05, 6.19, 11.87], [-5.35, 3.95, 12.02], [-1.87, 6.23, 13.76], [-4.19, 3.12, 13.76], [-2.01, 3.67, 13.76], [0.54, 7.1, 13.76], [-5.32, 3.96, 15.51], [1.38, 6.23, 15.7], [-2.81, 9.35, 15.7], [-1.14, 0.84, 15.89], [-4.19, 3.12, 17.64], [-1.87, 6.23, 17.64], [0.31, 6.79, 17.64], [-1.78, 3.98, 17.64], [-1.14, 0.84, 19.39], [-7.44, 3.12, 19.58], [1.38, 6.23, 19.58], [-5.32, 3.96, 19.78], [-1.87, 6.23, 21.52], [-4.19, 3.12, 21.52], [-2.01, 3.67, 21.52], [0.54, 7.1, 21.52], [-5.32, 3.96, 23.27], [1.38, 6.23, 23.47], [-7.44, 3.12, 23.47], [-1.14, 0.84, 23.66], [-4.19, 3.12, 25.41], [-1.87, 6.23, 25.41], [0.31, 6.79, 25.41], [-1.78, 3.98, 25.41], [-1.17, 0.82, 27.2], [-2.83, 9.32, 27.37], [-5.08, 6.3, 27.36], [-5.35, 4.0, 27.45], [-2.44, 6.4, 29.89], [-4.12, 3.21, 29.14], [-1.99, 3.81, 29.09], [0.52, 7.24, 29.47], [-4.96, 4.05, 31.0], [-1.24, 3.69, 31.18], [-1.77, 3.54, 52.68], [0.8, 3.24, 52.12], [-0.74, 1.16, 50.14], [-1.77, 3.54, 48.25], [0.8, 3.24, 47.45], [-1.77, 3.54, 45.55], [0.8, 3.24, 44.75], [-0.75, 1.16, 42.84], [-1.77, 3.54, 40.93], [0.8, 3.24, 40.13], [-1.77, 3.54, 38.23], [0.79, 3.25, 37.45], [-0.73, 1.18, 35.56], [-1.75, 3.52, 33.46], [0.98, 3.16, 32.96], [-5.36, 6.21, 52.68], [-2.79, 5.91, 52.12], [-4.33, 3.84, 50.14], [-5.36, 6.21, 48.25], [-2.79, 5.91, 47.45], [-5.36, 6.21, 45.55], [-2.79, 5.91, 44.75], [-4.34, 3.84, 42.84], [-5.36, 6.21, 40.93], [-2.79, 5.91, 40.13], [-5.36, 6.21, 38.23], [-2.79, 5.91, 37.42], [-4.36, 3.88, 35.47], [-5.41, 6.29, 33.64], [-2.97, 5.87, 32.65], [-1.25, 7.99, 52.68], [-3.31, 1.46, 52.12], [-0.22, 5.62, 50.14], [-1.25, 7.99, 48.25], [-3.31, 1.46, 47.45], [-1.25, 7.99, 45.55], [-3.31, 1.46, 44.75], [-0.22, 5.62, 42.84], [-1.25, 7.99, 40.93], [-3.31, 1.46, 40.13], [-1.25, 7.99, 38.23], [-3.32, 1.48, 37.43], [-0.23, 5.61, 35.5], [-1.28, 7.92, 33.55], [-3.24, 1.37, 32.77], [-8.95, 8.88, 52.68], [-6.38, 8.58, 52.12], [-7.92, 6.51, 50.14], [-8.95, 8.88, 48.25], [-6.38, 8.58, 47.45], [-8.95, 8.88, 45.55], [-6.38, 8.58, 44.75], [-7.93, 6.51, 42.84], [-8.95, 8.88, 40.93], [-6.38, 8.58, 40.13], [-8.95, 8.88, 38.23], [-6.39, 8.58, 37.45], [-7.91, 6.5, 35.5], [-9.07, 8.81, 33.52], [-6.34, 8.66, 32.76], [-9.47, 4.43, 52.68], [-6.9, 4.13, 52.12], [-3.81, 8.29, 50.14], [-9.47, 4.43, 48.25], [-6.9, 4.13, 47.45], [-9.47, 4.43, 45.55], [-6.9, 4.13, 44.75], [-3.81, 8.29, 42.84], [-9.47, 4.43, 40.93], [-6.9, 4.13, 40.13], [-9.47, 4.43, 38.23], [-6.9, 4.13, 37.44], [-3.84, 8.29, 35.48], [-9.4, 4.44, 33.66], [-6.91, 4.22, 32.74], [2.34, 5.32, 52.68], [-9.97, 11.25, 52.12], [-11.51, 9.18, 50.14], [2.34, 5.32, 48.25], [-9.97, 11.25, 47.45], [2.34, 5.32, 45.55], [-9.97, 11.26, 44.75], [-11.52, 9.18, 42.84], [2.34, 5.32, 40.93], [-9.97, 11.25, 40.13], [2.34, 5.32, 38.23], [-9.96, 11.25, 37.44], [-11.53, 9.14, 35.57], [2.36, 5.35, 33.8], [-10.05, 11.3, 33.0], [-13.06, 7.1, 52.68], [-10.49, 6.8, 52.12], [-7.4, 10.96, 50.14], [-13.06, 7.1, 48.25], [-10.49, 6.8, 47.45], [-13.06, 7.1, 45.55], [-10.49, 6.8, 44.75], [-7.4, 10.96, 42.84], [-13.06, 7.1, 40.93], [-10.49, 6.8, 40.13], [-13.06, 7.1, 38.23], [-10.49, 6.8, 37.45], [-7.37, 10.94, 35.53], [-13.06, 7.02, 33.67], [-10.59, 6.67, 32.83]], "largest_force_eV_per_A": 0.033}, "notes_on_the_results": {"warnings": ["Cu₂HgGeS₄'s bare levels, and so the dipole, are those of its partly filled plane, and may be far from a real surface's. So may the line-up, where the crystals hardly bond.", "The joined cell has next to no gap in r²SCAN, so the offsets depend on how the states there are filled.", "The joined cell has rearranged, moving an atom of Cu in Cu₂HgGeS₄ by 2.3 Å, and another search could end elsewhere."]}, "run_times": ["structure search with the learned potential PET-MAD and D3 (249 atoms): 514 s on 16 vCPUs (AMD EPYC).", "r²SCAN+rVV10 potentials and edges of a bulk crystal in our DFT code, 2 runs (5 to 8 atoms): 5 to 6 s each on 16 vCPUs (AMD EPYC).", "HSE06 band edges of a bulk crystal in our DFT code, 2 runs (5 to 8 atoms): 12 to 14 s each on 16 vCPUs (AMD EPYC).", "r²SCAN+rVV10 relaxation of a slab in our DFT code, 3 runs (105 to 249 atoms): 36 to 2,385 s each on 16 vCPUs (AMD EPYC, Intel Xeon).", "r²SCAN+rVV10 single point of a slab in our DFT code (249 atoms): 570 s on 60 vCPUs (Intel Xeon).", "r²SCAN+rVV10 single point of a slab in our DFT code, 2 runs (105 to 144 atoms): 82 to 175 s each on 16 vCPUs (AMD EPYC, Intel Xeon)."]}